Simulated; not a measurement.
{"material": "amorphous Si₆₈Al₃₂ oxide", "family": "silicate, aluminate and oxynitride glasses", "design": {"Al": 32, "Mg": 0, "Sr": 0, "La": 0, "Y": 0, "Sc": 0, "Ta": 0, "Ti": 0, "nitrogen": 0}, "nominal_atomic_percent": {"Si": 23.94, "Al": 11.27, "O": 64.79}, "method": "One small cell of this glass, which a learned potential quenched from the melt. r²SCAN in the DFT code relaxed the atoms without spin, in a cell whose volume the potential had set, and HSE06 was run on the result. A gap lies between a cell's highest filled and lowest empty levels at Γ, so tail and defect states count. The formation energy is from the elements' crystals and O₂ and N₂ molecules, with no correction. The quench is many orders of magnitude faster than any real melt's, and the glass has no hydrogen or pores, so a deposited film may be denser or lighter. This composition may crystallise or unmix when it is really melted.", "check_against_measurements": "None of these values has been checked against measurements.", "atoms_in_the_cell": {"Al": 8, "O": 50, "Si": 19}, "shows_crystalline_order": false, "formation_energy_ev_per_atom": -2.934, "r2scan_gap_ev": 4.602, "hse06_gap_ev": 5.723, "relaxation": {"converged": true, "steps": 5, "energy_change_ev": -0.096, "largest_force_left_ev_per_angstrom": 0.031}, "structure_from_the_learned_potential": {"cubic_cell_side_angstrom": 10.343, "positions_angstrom": {"Al": [[0.784, 9.204, 6.731], [8.364, 8.618, 8.16], [9.362, 0.134, 3.37], [6.239, 3.606, 7.967], [4.414, 9.529, 4.331], [4.584, 4.737, 2.373], [8.007, 2.425, 3.742], [2.777, 3.249, 6.166]], "O": [[2.078, 3.614, 9.834], [5.863, 7.182, 9.662], [3.992, 2.608, 5.131], [8.671, 1.528, 2.29], [6.132, 2.408, 9.177], [7.176, 9.445, 7.2], [4.636, 3.009, 2.217], [5.195, 4.9, 8.424], [5.254, 0.025, 8.743], [5.799, 5.141, 3.555], [2.006, 8.547, 7.766], [5.722, 8.456, 4.1], [4.634, 8.446, 7.156], [0.622, 5.129, 3.993], [8.07, 9.406, 3.461], [3.029, 2.489, 7.664], [9.159, 1.082, 9.968], [5.821, 0.978, 1.034], [7.224, 5.4, 5.905], [6.308, 1.819, 3.914], [4.329, 0.447, 3.171], [8.184, 4.09, 3.862], [6.313, 2.727, 6.438], [6.765, 7.921, 1.713], [8.089, 8.526, 9.852], [5.167, 0.305, 5.895], [7.928, 5.977, 0.286], [1.247, 1.153, 9.059], [1.135, 5.323, 1.4], [4.655, 5.342, 0.727], [2.829, 8.963, 4.583], [0.997, 0.465, 6.087], [0.458, 8.231, 5.351], [0.206, 2.848, 1.101], [9.598, 1.872, 7.402], [0.6, 9.873, 3.252], [8.107, 3.382, 0.391], [3.661, 1.53, 10.027], [2.197, 4.913, 6.183], [3.12, 5.298, 3.088], [9.868, 9.663, 8.028], [0.931, 2.963, 5.555], [8.674, 7.032, 7.553], [3.477, 6.731, 9.012], [9.782, 4.946, 6.399], [1.421, 7.394, 2.96], [7.887, 4.554, 8.266], [7.824, 6.797, 3.813], [9.205, 1.449, 4.731], [10.073, 4.734, 9.643]], "Si": [[1.638, 5.799, 2.877], [7.08, 8.161, 3.297], [8.478, 4.701, 9.853], [8.415, 5.589, 6.966], [3.384, 7.877, 7.946], [10.059, 0.868, 8.632], [5.405, 1.938, 5.398], [0.848, 4.159, 0.356], [1.339, 8.631, 4.023], [5.175, 1.557, 2.44], [5.258, 1.265, 9.841], [7.219, 5.349, 4.235], [5.634, 9.768, 7.298], [0.749, 4.682, 5.52], [7.179, 7.446, 0.246], [10.32, 1.667, 5.945], [9.105, 2.173, 0.827], [4.823, 5.912, 9.601], [2.507, 2.204, 9.138]]}}, "structure_relaxed_by_dft": {"cubic_cell_side_angstrom": 10.343, "positions_angstrom": {"Al": [[0.796, 9.21, 6.726], [8.361, 8.634, 8.183], [9.372, 0.097, 3.348], [6.25, 3.598, 7.967], [4.402, 9.496, 4.302], [4.569, 4.731, 2.381], [8.007, 2.415, 3.758], [2.783, 3.268, 6.152]], "O": [[2.112, 3.636, 9.851], [5.88, 7.152, 9.621], [4.004, 2.622, 5.124], [8.679, 1.531, 2.284], [6.139, 2.413, 9.195], [7.188, 9.444, 7.185], [4.612, 2.992, 2.183], [5.176, 4.867, 8.416], [5.266, 0.031, 8.743], [5.811, 5.111, 3.552], [2.042, 8.562, 7.741], [5.711, 8.425, 4.093], [4.665, 8.442, 7.173], [0.602, 5.156, 3.998], [8.063, 9.392, 3.416], [3.017, 2.507, 7.653], [9.139, 1.109, 9.958], [5.799, 0.951, 1.033], [7.221, 5.406, 5.915], [6.294, 1.824, 3.899], [4.299, 0.433, 3.159], [8.195, 4.077, 3.895], [6.319, 2.696, 6.447], [6.72, 7.867, 1.714], [8.041, 8.577, 9.867], [5.162, 0.299, 5.889], [7.959, 6.011, 0.268], [1.235, 1.197, 9.064], [1.135, 5.327, 1.409], [4.639, 5.35, 0.727], [2.821, 8.949, 4.625], [0.997, 0.47, 6.087], [0.449, 8.224, 5.364], [0.22, 2.844, 1.09], [9.593, 1.868, 7.393], [0.617, 9.864, 3.269], [8.115, 3.415, 0.42], [3.67, 1.549, 10.021], [2.195, 4.923, 6.161], [3.103, 5.269, 3.124], [9.881, 9.673, 8.039], [0.909, 2.973, 5.546], [8.669, 7.042, 7.582], [3.48, 6.715, 8.986], [9.795, 4.983, 6.419], [1.443, 7.396, 2.981], [7.886, 4.567, 8.278], [7.83, 6.787, 3.817], [9.196, 1.415, 4.727], [10.09, 4.714, 9.643]], "Si": [[1.638, 5.798, 2.888], [7.071, 8.133, 3.285], [8.496, 4.721, 9.864], [8.415, 5.608, 6.977], [3.407, 7.881, 7.951], [10.058, 0.889, 8.638], [5.406, 1.927, 5.389], [0.864, 4.165, 0.362], [1.341, 8.62, 4.043], [5.142, 1.544, 2.423], [5.262, 1.269, 9.844], [7.217, 5.343, 4.237], [5.651, 9.778, 7.293], [0.742, 4.697, 5.515], [7.162, 7.452, 0.235], [10.319, 1.665, 5.935], [9.108, 2.195, 0.828], [4.828, 5.896, 9.599], [2.512, 2.23, 9.136]]}}, "run_times": ["a learned potential's quench at 7 K/ps in LAMMPS, 4 melts to a run, 4 runs (398 to 403 atoms): 2,748 to 2,830 s each on 4 vCPUs (Intel Xeon).", "a learned potential's quench of 6 small cells in LAMMPS (82 atoms): 259 s on 4 vCPUs (AMD EPYC).", "r²SCAN relaxation, 6 runs (77 to 82 atoms): 16 to 92 s each on 16 vCPUs (AMD EPYC, Intel Xeon).", "r²SCAN single point, 6 runs (77 to 82 atoms): 5 to 17 s each on 16 vCPUs (AMD EPYC, Intel Xeon).", "HSE06 single point, 6 runs (77 to 82 atoms): 21 to 42 s each on 16 vCPUs (AMD EPYC, Intel Xeon)."]}